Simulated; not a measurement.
{"series": "Adsorption of MoOCl4 on H-ended (100) faces", "what_changes": "the semiconductor", "about": "These values are gathered from the members' own records, and the series may have further members that aren't given here. A pair of members is compared in the methods that have both. The methods disagree on it if two put it in opposite orders, each by more than any stated margin, and it's otherwise too close to tell if one is within that margin. Signs are counted likewise. A percentage is null where the mean size is within the margin. Agreement between methods doesn't show that they're right.", "quantities": [{"quantity": "adsorption energy, in eV", "methods_and_checks": ["Plane-wave PAW DFT, with one adsorbate in a periodic slab's cell. A learned potential proposed the poses, r²SCAN+rVV10 relaxed the best, and the other functionals took its lowest structure, which they relaxed again on metals and left as it was elsewhere, so another form may be lower in them. Each value is for the lowest structure found in which the adsorbate stays whole, counted from the clean slab and the free adsorbate, and is negative for binding. A member that reacted in every start, or in effect in its lowest structure, is missing. Reactions weren't searched for and no barrier was calculated, so a member with no remark on a lower product may be only metastable too. Members can also differ in their cell, as each one's coverage shows, and unlike surfaces in their slab's thickness and in how fully they're ended."], "members": [{"member": "diamond(100)-(2×1), with one H on each dimer atom", "note": "1.0 per nm²; no bond to the surface; on a denser k-mesh than usual; this state may have a partly filled band, so its energy may depend more than usual on the coverage; its class is unchecked against measurements; its own record has a doubt", "r²SCAN+rVV10": -0.93, "rev-vdW-DF2": -0.77, "RPBE-D3": -0.92}, {"member": "Si(100)-(2×1), with one H on each dimer atom", "note": "0.8 per nm²; O bonded to the surface's Si at 1.67 Å, with 1 Mo–Cl bond much stretched, with 1 Si–Si bond of the slab opened, in effect an addition, in which a Si–Si bond has opened and an H of the slab has moved to another atom; the search also met a lower product of a reaction, at -2.23 eV in r²SCAN+rVV10; its class is unchecked against measurements; its own record has a doubt", "r²SCAN+rVV10": -1.28, "rev-vdW-DF2": -0.76, "RPBE-D3": -0.74, "HSE06-D3": -1.86, "ωB97M-V": -2.15}, {"member": "Si₀.₅Ge₀.₅(100)-(2×1), with one H on each dimer atom", "note": "0.8 per nm²; Mo partly bonded to the surface's H at 2.25 Å; its class is unchecked against measurements; its own record has a doubt", "r²SCAN+rVV10": -0.88, "rev-vdW-DF2": -0.85, "RPBE-D3": -0.93, "HSE06-D3": -1.02}], "agreement": {"margin": 0.05, "all methods": {"on_each_member's_sign": {"agree": 3, "disagree": 0}, "on_each_pair's_order": {"agree": 0, "disagree": 2, "too_close_to_tell": 1}}, "rev-vdW-DF2 against r²SCAN+rVV10": {"on_each_member's_sign": {"agree": 3, "disagree": 0}, "on_each_pair's_order": {"agree": 0, "disagree": 1, "too_close_to_tell": 2}, "mean_difference": 0.237, "mean_absolute_difference_as_percent_of_the_mean_size": 23.0, "mean_absolute_difference_in_changes_between_members_as_percent_of_their_mean_size": 122.5}, "RPBE-D3 against r²SCAN+rVV10": {"on_each_member's_sign": {"agree": 3, "disagree": 0}, "on_each_pair's_order": {"agree": 0, "disagree": 2, "too_close_to_tell": 1}, "mean_difference": 0.167, "mean_absolute_difference_as_percent_of_the_mean_size": 19.4, "mean_absolute_difference_in_changes_between_members_as_percent_of_their_mean_size": 147.5}, "HSE06-D3 against r²SCAN+rVV10": {"on_each_member's_sign": {"agree": 2, "disagree": 0}, "on_each_pair's_order": {"agree": 1, "disagree": 0}, "mean_difference": -0.36, "mean_absolute_difference_as_percent_of_the_mean_size": 33.3, "mean_absolute_difference_in_changes_between_members_as_percent_of_their_mean_size": 110.0}}}]}